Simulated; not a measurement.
{"material": "amorphous Si₆₅Sc₂₅Ta₁₀ oxide", "family": "silicate, aluminate and oxynitride glasses", "design": {"Al": 0, "Mg": 0, "Sr": 0, "La": 0, "Y": 0, "Sc": 25, "Ta": 10, "Ti": 0, "nitrogen": 0}, "nominal_atomic_percent": {"Si": 22.22, "Sc": 8.55, "Ta": 3.42, "O": 65.81}, "method": "One small cell of this glass, which a learned potential quenched from the melt. r²SCAN in the DFT code relaxed the atoms without spin, in a cell whose volume the potential had set, and HSE06 was run on the result. A gap lies between a cell's highest filled and lowest empty levels at Γ, so tail and defect states count. The formation energy is from the elements' crystals and O₂ and N₂ molecules, with no correction. The quench is many orders of magnitude faster than any real melt's, and the glass has no hydrogen or pores, so a deposited film may be denser or lighter. This composition may crystallise or unmix when it is really melted.", "check_against_measurements": "None of these values has been checked against measurements.", "atoms_in_the_cell": {"O": 54, "Sc": 7, "Si": 18, "Ta": 3}, "shows_crystalline_order": false, "formation_energy_ev_per_atom": -3.061, "r2scan_gap_ev": 4.351, "hse06_gap_ev": 5.515, "relaxation": {"converged": true, "steps": 13, "energy_change_ev": -0.236, "largest_force_left_ev_per_angstrom": 0.055}, "structure_from_the_learned_potential": {"cubic_cell_side_angstrom": 10.581, "positions_angstrom": {"O": [[9.517, 7.903, 7.622], [3.094, 5.668, 5.046], [3.2, 2.134, 4.776], [0.805, 9.133, 1.254], [1.377, 1.361, 8.911], [1.884, 8.967, 6.065], [4.08, 7.303, 6.932], [9.578, 7.49, 2.47], [7.905, 4.103, 2.851], [6.517, 9.046, 2.716], [8.647, 10.184, 6.535], [3.376, 0.622, 10.524], [2.556, 10.389, 3.903], [7.154, 9.031, 8.361], [4.397, 5.569, 9.999], [3.749, 8.123, 4.414], [2.068, 4.161, 3.523], [0.176, 2.527, 0.335], [2.572, 7.353, 0.121], [10.434, 4.654, 2.078], [5.566, 6.242, 5.035], [0.872, 6.013, 8.021], [9.88, 9.96, 3.344], [6.572, 5.781, 7.459], [6.976, 8.392, 0.28], [1.543, 4.129, 6.276], [9.347, 1.267, 8.923], [2.737, 4.09, 8.623], [1.258, 8.15, 3.587], [5.312, 4.327, 2.671], [5.562, 3.053, 5.325], [0.089, 7.603, 9.89], [1.912, 9.403, 9.354], [0.622, 1.319, 5.039], [5.863, 0.14, 9.969], [7.072, 6.429, 2.289], [1.553, 1.829, 2.626], [4.753, 8.29, 9.494], [9.0, 5.744, 9.1], [2.631, 4.022, 0.685], [8.614, 2.269, 5.939], [7.957, 5.301, 5.16], [7.674, 1.251, 3.695], [3.493, 0.185, 7.825], [0.197, 5.715, 4.642], [6.804, 4.605, 0.419], [4.869, 7.387, 1.362], [0.141, 3.522, 8.443], [4.667, 2.787, 10.072], [5.215, 0.183, 4.627], [7.404, 3.097, 8.388], [5.316, 1.187, 1.685], [6.27, 0.914, 7.223], [7.451, 7.831, 5.997]], "Sc": [[7.42, 3.344, 4.662], [9.424, 0.555, 4.83], [4.643, 1.348, 6.137], [4.14, 3.932, 4.172], [9.246, 5.77, 3.34], [3.017, 8.744, 7.597], [7.257, 4.915, 9.104]], "Si": [[4.15, 7.101, 10.523], [8.203, 8.721, 7.135], [4.135, 6.899, 5.394], [0.052, 2.174, 9.341], [1.554, 4.971, 4.872], [2.305, 8.917, 4.513], [4.867, 1.257, 0.102], [1.313, 8.369, 10.538], [6.702, 4.804, 1.986], [10.108, 6.768, 8.64], [6.198, 9.143, 9.639], [1.329, 4.447, 7.85], [2.56, 0.354, 9.16], [3.639, 4.096, 9.984], [1.937, 1.294, 4.134], [6.931, 6.264, 5.986], [0.017, 8.698, 2.665], [6.419, 7.784, 1.695]], "Ta": [[6.198, 0.276, 3.134], [1.152, 3.456, 1.735], [7.96, 1.565, 7.568]]}}, "structure_relaxed_by_dft": {"cubic_cell_side_angstrom": 10.581, "positions_angstrom": {"O": [[9.6, 7.946, 7.712], [3.138, 5.689, 4.951], [3.171, 2.091, 4.765], [0.715, 9.205, 1.196], [1.427, 1.388, 8.908], [1.687, 8.924, 5.856], [3.871, 7.314, 6.932], [9.577, 7.468, 2.437], [7.914, 4.088, 2.89], [6.537, 9.026, 2.777], [8.69, 10.211, 6.595], [3.402, 0.549, 10.452], [2.508, 10.393, 3.815], [7.23, 9.045, 8.424], [4.35, 5.582, 10.04], [3.771, 8.176, 4.42], [2.038, 4.145, 3.515], [0.178, 2.608, 0.261], [2.632, 7.471, 0.197], [10.416, 4.633, 2.142], [5.593, 6.366, 5.118], [0.912, 6.031, 7.981], [9.96, 9.874, 3.433], [6.582, 5.87, 7.539], [7.043, 8.409, 0.349], [1.619, 4.178, 6.235], [9.371, 1.298, 8.883], [2.756, 4.099, 8.625], [1.372, 8.065, 3.362], [5.339, 4.324, 2.718], [5.516, 3.056, 5.335], [0.158, 7.459, 9.975], [1.803, 9.395, 9.312], [0.61, 1.293, 5.091], [5.917, 0.153, 10.003], [7.119, 6.419, 2.367], [1.425, 1.819, 2.648], [4.854, 8.256, 9.548], [9.048, 5.694, 9.076], [2.616, 4.029, 0.703], [8.555, 2.242, 5.917], [7.926, 5.306, 5.225], [7.643, 1.189, 3.654], [3.381, 0.056, 7.733], [0.228, 5.795, 4.665], [6.804, 4.658, 0.448], [4.936, 7.337, 1.408], [0.176, 3.521, 8.351], [4.642, 2.778, 10.09], [5.198, 0.182, 4.627], [7.417, 3.13, 8.328], [5.266, 1.193, 1.691], [6.223, 0.936, 7.254], [7.57, 7.845, 6.055]], "Sc": [[7.382, 3.396, 4.707], [9.437, 0.501, 4.837], [4.654, 1.352, 6.132], [4.096, 3.882, 4.134], [9.273, 5.79, 3.379], [2.646, 8.67, 7.449], [7.287, 4.929, 9.12]], "Si": [[4.191, 7.125, 10.569], [8.284, 8.75, 7.197], [4.119, 6.937, 5.4], [0.073, 2.195, 9.284], [1.581, 5.02, 4.826], [2.304, 8.897, 4.36], [4.857, 1.233, 0.102], [1.307, 8.382, 10.551], [6.727, 4.8, 2.02], [10.147, 6.734, 8.662], [6.255, 9.138, 9.693], [1.37, 4.462, 7.803], [2.545, 0.299, 9.107], [3.616, 4.106, 10.014], [1.888, 1.282, 4.131], [6.953, 6.319, 6.059], [0.036, 8.659, 2.619], [6.474, 7.767, 1.742]], "Ta": [[6.17, 0.254, 3.122], [1.109, 3.44, 1.73], [7.941, 1.577, 7.558]]}}, "run_times": ["a learned potential's quench at 7 K/ps in LAMMPS, 4 melts to a run, 4 runs (400 to 401 atoms): 4,106 to 4,189 s each on 4 vCPUs (AMD EPYC).", "a learned potential's quench of 6 small cells in LAMMPS (82 atoms): 161 s on 4 vCPUs (Intel Xeon).", "r²SCAN relaxation, 6 runs (82 atoms): 61 to 133 s each on 16 vCPUs (Intel Xeon).", "r²SCAN single point, 6 runs (82 atoms): 11 to 18 s each on 16 vCPUs (Intel Xeon).", "HSE06 single point, 6 runs (82 atoms): 25 to 54 s each on 16 vCPUs (Intel Xeon)."]}